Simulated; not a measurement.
{"property": "nucleation of a metal on a surface: a small cluster, flat against heaped", "metal": "Al", "atoms": 3, "substrate": "bare MgO(100)", "series": ["Al clusters on bare MgO(100), by the number of atoms", "Clusters of 3 atoms on bare MgO(100), by the metal", "Clusters of 3 Al atoms, by the substrate"], "slab": "The slab was cut from the bulk crystal, with 3 planes, of which the lowest is held. Its back is bare and relaxed. Its cell has 96 atoms.", "method": "Plane-wave PAW DFT, with a dipole correction, a 2×2 k-mesh shifted off Γ and 0.03 eV of Gaussian smearing, from which the energies are extrapolated to none. r²SCAN+rVV10 (cutoff 570 eV) chose the structures. PBEsol (510 eV) and rev-vdW-DF2 (510 eV) relaxed those again wherever they give a value, with no wider search. All are on r²SCAN+rVV10's lattice. In the DFT code each final energy had a search for lower electronic states with collinear spins, which doesn't try every magnetic order. There is no spin–orbit, zero-point or thermal term, and no vibrations were calculated. The free atom is in each method's lowest state, which needn't be the real atom's.", "search": "The learned potentials PET-MAD-S v1.6.0 and PET-OMat-S v1.0.0 (with D3) and a third one relaxed 370 random, grown and altered starts, and any that split or came within 4.3 Å of its periodic image was dropped. r²SCAN+rVV10 at 450 eV on a 1×1 k-mesh shifted off Γ began to relax 15 of their low structures, and went on with 5, of which 2 had the full settings. A potential also chose some of the relaxations' steps, but every structure here ends on DFT's own forces (at most 0.06 eV/Å, or 0.08 in the other relaxed methods).", "definitions": "A cluster is heaped if an atom sits on top of others, or stands over 1.2 Å above one and clearly further from the slab, so an upright one counts. Any other is called flat, and can be tilted, puckered or even three-dimensional. Either may be a saddle. One under which a bond of the slab has parted counts apart, as reacted. Reactions, alloying and defects weren't searched for. But for their difference, the energies are of the lower of flat and heaped, and a positive binding is a gain.", "known_errors": "This method missed our own marks against measurements. In r²SCAN+rVV10, dimers' binding on metals had a median error of 47% (0.09 eV; always guessing the measured median gives 34%), too strong in 6 of 14, with the right sign in 10 of 11 changes over 0.1 eV. Lone atoms' binding, nearly all on metals, had a median error of 26% (0.53 eV; always guessing the measured median gives 15%), too strong in 21 of 26, with the right sign in 48 of 62 changes over 0.1 eV. Whether the flat cluster of six is the lower gave the observed wetting in 50 of 59 pairs, and wrongly said 'wets' in 9 and 'does not wet' in 0, while guessing that metals alone are wetted gets 50. No nitride, silica or passivated face was among these. A search of twice the effort from another seed, on 25 random pairs of this sort, ended over 0.1 eV lower for 8 of 129 structures and as much higher for 1 (by at most 1.2 eV, or 11% of that one's binding against free atoms). It found 6 forms that the first hadn't, and missed 3. With a denser mesh (and a metal one layer thicker) or a wider sheet, the binding per atom of 12 clusters of four against free atoms moved by at most 0.09 eV (2%). Heaped less flat moved by at most 0.11 eV (10% of its mean size), but for one case whose new search missed the lowest heap, by 2.0 eV.", "energies_eV": {"heaped less flat, for the whole cluster (positive if flat is lower)": {"r²SCAN+rVV10": 0.02, "PBEsol": 0.01, "rev-vdW-DF2": 0.05}, "binding per atom, against lone adatoms": {"r²SCAN+rVV10": 0.83, "PBEsol": 0.92, "rev-vdW-DF2": 0.8}, "binding of the last atom, against a lone adatom": {"r²SCAN+rVV10": 1.17, "PBEsol": 1.37, "rev-vdW-DF2": 1.19}, "energy per atom over the bulk metal": {"r²SCAN+rVV10": 1.44, "PBEsol": 1.49, "rev-vdW-DF2": 1.31}, "binding per atom, against free atoms": {"r²SCAN+rVV10": 2.3, "PBEsol": 2.32, "rev-vdW-DF2": 2.04}}, "agreement_on_the_sign": {"heaped less flat, for the whole cluster (positive if flat is lower)": "too close to tell, as a value is within 0.05 eV of zero", "binding per atom, against lone adatoms": "all 3 methods agree"}, "structures_in_r²SCAN+rVV10": {"surface_cell_ang": [[11.87, 0.0], [0.0, 11.87]], "flat": {"shape": "planar", "raised_atoms": 0, "distances_between_neighbours_ang": [2.65, 2.65], "each_atom's_nearest_in_the_slab_ang": ["O 1.97", "O 1.95", "O 1.97"], "heights_over_the_clean_slab's_highest_atom_but_H_ang": [2.05, 1.97, 2.05], "largest_move_of_a_slab_atom_but_H_ang": 0.13, "bader_charge_e": 0.35, "atoms'_Hirshfeld_moments_muB": [0.3, 0.1, 0.3], "moment_of_the_cell_muB": 1.0, "highest_filled_and_lowest_empty_level_on_the_mesh_from_the_vacuum_eV": [-4.0, -3.2], "binding_within_the_cluster_lifted_off_and_frozen_eV": 3.73, "binding_of_that_frozen_cluster_to_the_slab_eV": 3.18, "distance_to_its_periodic_image_ang": 9.2, "atoms_from_its_middle_ang": ["Al -1.78 0.91 0.03", "Al 0.87 0.87 -0.06", "Al 0.91 -1.78 0.03"], "nearest_slab_atoms_ang": ["O 1.04 1.04 -1.99", "O 1.02 -1.94 -1.93", "O -1.94 1.02 -1.93", "Mg -0.54 -0.54 -2.08", "Mg -0.45 2.63 -2.03", "Mg 2.63 -0.45 -2.03", "Mg -3.50 -0.51 -2.04", "Mg -0.51 -3.50 -2.04", "Mg 2.56 2.56 -2.04", "Mg -3.48 2.54 -2.01", "Mg 2.54 -3.48 -2.02"]}, "heaped": {"shape": "planar", "raised_atoms": 1, "distances_between_neighbours_ang": [2.52, 2.52, 2.65], "each_atom's_nearest_in_the_slab_ang": ["O 1.89", "O 1.89", "O 4.30"], "heights_over_the_clean_slab's_highest_atom_but_H_ang": [2.01, 2.01, 4.15], "largest_move_of_a_slab_atom_but_H_ang": 0.17, "bader_charge_e": 0.27, "atoms'_Hirshfeld_moments_muB": [0.3, 0.3, -0.1], "moment_of_the_cell_muB": 1.0, "highest_filled_and_lowest_empty_level_on_the_mesh_from_the_vacuum_eV": [-4.16, -2.93], "binding_within_the_cluster_lifted_off_and_frozen_eV": 4.17, "binding_of_that_frozen_cluster_to_the_slab_eV": 2.71, "distance_to_its_periodic_image_ang": 9.2, "atoms_from_its_middle_ang": ["Al 1.33 -0.04 -0.71", "Al -1.33 -0.04 -0.71", "Al 0.00 0.08 1.43"], "nearest_slab_atoms_ang": ["O -1.51 -0.05 -2.60", "O 1.51 -0.05 -2.60", "Mg 0.00 1.60 -2.69", "Mg 0.00 -1.68 -2.71", "Mg -3.03 1.49 -2.74", "Mg 3.03 1.49 -2.74", "Mg -3.03 -1.58 -2.74", "Mg 3.03 -1.58 -2.74"]}}, "lone_adatom": {"binding_against_the_free_atom_eV": {"r²SCAN+rVV10": 1.47, "PBEsol": 1.41, "rev-vdW-DF2": 1.24}, "in_r²SCAN+rVV10": {"each_atom's_nearest_in_the_slab_ang": ["O 1.88"], "heights_over_the_clean_slab's_highest_atom_but_H_ang": [2.07], "largest_move_of_a_slab_atom_but_H_ang": 0.19, "bader_charge_e": 0.16, "atoms'_Hirshfeld_moments_muB": [0.5], "moment_of_the_cell_muB": 1.0, "highest_filled_and_lowest_empty_level_on_the_mesh_from_the_vacuum_eV": [-3.02, -2.35]}}, "free_atom's_unpaired_electrons": {"r²SCAN+rVV10": 1.0, "PBEsol": 1.0, "rev-vdW-DF2": 1.0, "HSE06+D3(BJ)": 1.0}, "bulk_metal_cohesive_energy_eV": {"r²SCAN+rVV10": 3.74, "PBEsol": 3.81, "rev-vdW-DF2": 3.35}, "clean_slab_in_r²SCAN+rVV10": {"band_edges_from_the_vacuum_on_a_2x2_mesh_through_Gamma_eV": [-5.46, -1.36]}, "other_runs": "Those of the lone adatom, the clean slab and the other references are in this pair's record of two atoms, and each smaller cluster's in its own.", "run_times": ["relaxations with a learned potential, and not DFT, 3 runs (99 atoms): 1 to 15 s each on one shared H100.", "search for a cluster's structures on the learned potential PET-MAD-S v1.6.0 (99 atoms): 492 s on 8 vCPUs (AMD EPYC).", "search for a cluster's structures on the learned potential PET-OMat-S v1.0.0 (99 atoms): 303 s on 8 vCPUs (AMD EPYC).", "r²SCAN+rVV10 points of a first look at a cluster, in the DFT code, 4 runs (99 atoms): 81 to 493 s each on 8 vCPUs (AMD EPYC, Intel Xeon).", "r²SCAN+rVV10 points of a first look at a cluster (first steps chosen on PET-MAD-S v1.6.0, corrected to them), in the DFT code, 4 runs (99 atoms): 133 to 522 s each on 8 vCPUs (AMD EPYC, Intel Xeon).", "r²SCAN+rVV10 points of a first look at a cluster (first steps chosen on PET-OMat-S v1.0.0, corrected to them), in the DFT code, 7 runs (99 atoms): 120 to 609 s each on 8 vCPUs (AMD EPYC, Intel Xeon).", "r²SCAN+rVV10 points that relax a cluster (first steps chosen on PET-MAD-S v1.6.0, corrected to them), in the DFT code, 2 runs (99 atoms): 93 to 402 s each on 8 vCPUs (AMD EPYC, Intel Xeon).", "r²SCAN+rVV10 points that relax a cluster (first steps chosen on PET-OMat-S v1.0.0, corrected to them), in the DFT code, 2 runs (99 atoms): 140 to 287 s each on 8 vCPUs (AMD EPYC).", "r²SCAN+rVV10 points that relax a cluster, with the search for lower states (first steps chosen on PET-MAD-S v1.6.0, corrected to them), in the DFT code, 2 runs (99 atoms): 318 to 665 s each on 16 vCPUs (AMD EPYC, Intel Xeon).", "PBEsol points that relax a cluster, with the search for lower states (first steps chosen on PET-MAD-S v1.6.0, corrected to them), in the DFT code, 2 runs (99 atoms): 188 to 307 s each on 16 vCPUs (AMD EPYC, Intel Xeon).", "rev-vdW-DF2 points that relax a cluster, with the search for lower states (first steps chosen on PET-MAD-S v1.6.0, corrected to them), in the DFT code, 2 runs (99 atoms): 351 to 439 s each on 16 vCPUs (AMD EPYC, Intel Xeon).", "r²SCAN+rVV10 single points of a cluster lifted off its slab, with the search for lower states, in the DFT code, 2 runs (3 atoms): 142 to 167 s each on 8 vCPUs (AMD EPYC, Intel Xeon)."]}